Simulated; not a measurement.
{"formula": "BaMnC", "space_group": "P4/nmm", "property": "orbital make-up of the electronic states", "method": {"name": "r²SCAN+rVV10, with Löwdin's projections of the states", "program": "our DFT code", "known_error": "In our tests on 61 crystals, our DFT code and VASP agreed within 0.05 eV on a centre and 1 point on a share nine times in ten, but another choice of orbitals often changes a share by 10 to 60% of itself, and typically moves a centre by 0.1 eV, or by 0.3 for an early metal's d and 0.7 for a metal's p."}, "notes": ["Our DFT code projects the states on free atoms' orbitals, made orthogonal by Löwdin's method, and our own script averages over energy, so counts and shares are approximate.", "A shell's centre is the mean energy of the middle 80% of its filled states, over all its element's atoms, and its marks are the means around their 10% and 90% points. Its count includes its share of the bonds, so a formally empty shell has one too.", "Energies are from the Fermi level, and states are counted down to −12 eV, or −17 for Ba 5p and C 2p. A shell may have gaps between its marks, so its centre is a mean and needn't be a level. Weight in a distant band can pull a mark far out, and the centre too.", "Densities of states are of both spins, and are converged to about 5%, except beside narrow peaks and in dips. Those at the Fermi level are averaged over about 0.1 eV, so beside a steep edge they take in its tail.", "The rest of the states lies in shells that aren't named, such as most elements' outer s, or in no orbital, as between the atoms. Most metals' empty p shells aren't projected on, so their neighbours' counts and shares take in part of that weight.", "The empty d shell of Ba is projected on for the shares, and not for the counts.", "The d shell of Ba is wide enough to take in part of the neighbours' states, so its weight at the Fermi level can be too high.", "These states are calculated without spin–orbit coupling, which would split Ba 5p.", "The remaining notes are on the crystal's structure and ground state.", "r²SCAN+rVV10 can give a metal moments that are too large, or that the real one lacks, and can choose the wrong order."], "structure": {"origin_choice": 2, "cell": {"a": 3.54, "c": 9.76}, "sites": [["Ba", "2c", 0.25, 0.25, 0.2893], ["Mn", "2a", 0.75, 0.25, 0], ["C", "2c", 0.25, 0.25, 0.9028]], "relaxed_in": "r²SCAN+rVV10", "starting_structure": "a guess, made by putting other elements into a known structure and scaling its cell"}, "values": {"filled_shells": {"Ba 5p": {"electrons_per_atom": 6.0, "centre_eV": -14.32, "lower_mark_eV": -15.2, "upper_mark_eV": -13.4}, "Mn 3d": {"electrons_per_atom": 5.7, "centre_eV": -2.97, "lower_mark_eV": -5.8, "upper_mark_eV": -0.9}, "C 2p": {"electrons_per_atom": 3.6, "centre_eV": -3.99, "lower_mark_eV": -5.6, "upper_mark_eV": -2.2}}, "states_at_the_fermi_level_per_eV_per_atom": 0.3, "mean_states_per_eV_per_atom_in_ranges_from_the_fermi_level": {"−1.5 to 0 eV": 0.54, "−0.3 to 0 eV": 0.36, "0 to 0.3 eV": 0.4, "0 to 1.5 eV": 0.85}, "shares_at_the_fermi_level_percent": {"Mn 3d": 48, "Ba 5d": 39, "C 2p": 4, "the rest": 9}, "states_at_the_fermi_level_per_eV_per_atom_of_its_element": {"Ba 5d": 0.35, "Mn 3d": 0.44, "C 2p": 0.039}}, "ground_state": {"method": "r²SCAN+rVV10", "program": "our DFT code", "energy_above_hull_meV_per_atom": 50, "magnetic_order": "antiferromagnetic"}, "notes_on_the_results": {"notes": ["Within 1.5 eV of the Fermi level the density of states, per eV and atom and averaged over about 0.1 eV, is highest (1.36) at +0.85 eV. Within 1.5 eV of the Fermi level it is lowest (0.30) at the Fermi level."]}, "run_times": {"this_property": ["Our DFT code, r²SCAN+rVV10 single point with density of states, 4 runs (12 atoms, 1,444-point k-mesh for the density of states, spin-polarised): from 37 s (300 k-points) to 51 s (675 k-points) on 16 vCPUs (AMD EPYC), summing to 2.9 min.", "Of these, the runs added for the analysis of the shells (methods run: r²SCAN+rVV10) used 23 vCPU-minutes.", "Of these, the runs added for the analysis of the Fermi level (methods run: r²SCAN+rVV10) used 23 vCPU-minutes.", "A calculation may also rest on runs that weren't added for it."]}}